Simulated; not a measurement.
{"material": "P6₃/mmc Ti(10-10) on Fddd RuGa₂(010)", "family": "metals on semiconductors and insulators", "design": {"substrate": "RuGa2", "film": "Ti", "fit": 1}, "method": "One abrupt interface between two stoichiometric slabs in vacuum, at 0 K, with the film strained to the substrate. Each crystal was relaxed beforehand in r²SCAN+rVV10 in VASP. The learned potential PET-MAD ranked its faces and endings, and with D3 chose the arrangement, and but for a ferromagnet set the film's thinning and inner displacements and each slab's far face, which DFT holds as they are. r²SCAN+rVV10 in our DFT code (PAW, 480 eV, dipole correction) relaxed up to 6 Å on each side of the interface, and the same atoms of each slab alone, for up to three pairs of endings. The values are those of the pair with the highest work of separation less what its two cuts cost in the potential. Band edges are those of the unstrained bulk crystals in HSE06, plus any spin–orbit shift from r²SCAN in VASP, lined up by the atoms' potentials in each slab's middle, and followed to the interface along any field there.", "check_against_measurements": {"summary": "The barriers were compared with published measurements on 249 pairs, whatever face was measured and with a pair's two barriers related by its measured gap, and were 0.45 eV off for electrons and 0.53 for holes (root mean square), with the largest misses on wide gaps. Their differences between two substrates under one metal beat predicting none, though for electrons only narrowly without the gaps of over 5 eV, but those between two metals on one substrate didn't: they were 0.44 eV off against 0.38, though 70% of those measured at 0.2 eV or more had the right sign. The works were compared with those of 62 pairs, mostly from liquid drops on ceramics or glass and then raised by 28% (the median by which the solid metals' calculated surface energies exceed their liquids' measured surface tensions), and were 0.76 J/m² too high on average, most of all on nitrides, SiC and diamond, and their differences were worse than predicting none (1.04 against 0.54 J/m²). The dipole is unchecked. Where two metals' barriers were calculated to differ by 0.65 eV or more, the measured difference was typically a third of that, so a ranking of metals is the calculation's, and may not hold in real contacts. The 25 electron barriers that were calculated at 0.6 eV or less, with 1.5 eV or more for holes, were 0.5 eV too low on average. About a fifth of the library was added after this comparison: most of its magnets, ordered alloys and semimetals, every crystal of over 24 atoms, and those with Pr, Nd or a noble gas. Eleven electron barriers with those metals, seven of them Cr's, were then 0.77 eV off, or 0.43 without Cr on BN, which was 2.2 eV too low. Three more were stopped unfinished.", "properties": {"electron barrier": {"bar": "missed, with an error in a change of substrate of 0.63 eV, against a bar of 0.40 and 1.31 for predicting no change", "least_change_taken_as_resolved": "0.65 eV"}, "hole barrier": {"bar": "missed, with an error in a change of substrate of 0.80 eV, against a bar of 0.40 and 1.71 for predicting no change", "least_change_taken_as_resolved": "0.8 eV"}}, "failed": {"a barrier's change between two metals on one substrate": "an error of 0.44 eV, against a bar of 0.40 and 0.38 for predicting no change", "work of separation": "an error in a change of 1.04 J/m², against a bar of 0.45 and 0.54 for predicting no change"}}, "known_limit": "Against measurements of liquid metals on crystals with a gap, this method's works of separation did worse than predicting no change. They are those of ideal, clean faces, and can be many times the measured ones, above all on diamond, SiC and nitrides.", "warnings": ["Nothing tests whether the two crystals would react, or whether this interface could be grown. Other faces, endings or oxygen contents can give very different values."], "caution": "Some of these results are doubtful; see the notes after them.", "substrate": {"formula": "RuGa2", "space_group": "Fddd", "lattice_lengths_A": [4.714, 8.158, 8.668], "face": "(010)", "cells_in_the_ending": 1, "outer_planes_before_relaxing": "Ga, Ru at 0.7 Å, Ga at 1.3 Å, Ga at 2.0 Å", "hse06_gap_eV": 0.59, "spin_orbit_coupling_included": true, "bare_ionisation_energy_eV": 4.73, "bare_electron_affinity_eV": 4.14}, "film": {"formula": "Ti", "space_group": "P6_3/mmc", "lattice_lengths_A": [2.93, 2.93, 4.638], "face": "(10-10)", "cells_in_the_ending": 1, "outer_planes_before_relaxing": "Ti, Ti at 0.8 Å, Ti at 2.5 Å", "bare_work_function_eV": 3.97}, "fit": "3 cells of Ti(10-10) on 2 of RuGa₂(010), with [0001] along [100], in 40.9 Å² and 96 atoms; the film is strained by +1.7% and −1.4% in the plane and +0.4% along its normal", "values": {"electron_barrier_eV": 0.72, "hole_barrier_eV": -0.13, "work_of_separation_J_per_m2": 4.35, "shortest_distance_across_A": 2.5, "interface_dipole_eV": -0.89}, "standard_errors": {"electron_barrier_eV": 0.13, "hole_barrier_eV": 0.13}, "definitions": {"electron_barrier_eV": "The substrate's conduction edge less the Fermi level.", "hole_barrier_eV": "The Fermi level less the substrate's valence edge.", "work_of_separation_J_per_m2": "The energy to part the interface into two relaxed slabs, with the film still strained.", "shortest_distance_across_A": "The shortest distance between an atom of the substrate and one of the film.", "interface_dipole_eV": "How far joining raises the film's levels against the substrate's, from where a common vacuum level puts them.", "standard_errors": "Rough allowances for tied endings, a field in a slab or charge in r²SCAN's bands. They aren't statistical, and leave out the method's own error."}, "search": ["the learned potential PET-MAD, with D3's dispersion, relaxed 32 placings, and has a work of separation of 4.41 J/m² for this one", "RuGa₂ ends, before relaxing and in one cell of its face, in Ga, Ru at 0.7 Å, Ga at 1.3 Å, Ga at 2.0 Å", "Ti ends, before relaxing and in one cell of its face, in Ti, Ti at 0.8 Å, Ti at 2.5 Å"], "other_endings": [], "bonding": "shortest distance across 2.50 Å (Ti–Ga, the film's atom first); contacts within 1.17 times their covalent radii and 0.7 Å of both atoms' shortest: Ti–Ga 34.3 per nm² at 2.50–3.27 Å, Ti–Ru 14.7 per nm² at 2.53–3.14 Å", "structure": {"cell_A": [[4.714, 0.0, 0.0], [0.0, 8.668, 0.0], [0.0, 0.0, 48.0]], "symbols": "Ga Ru Ga Ga Ru Ga Ga Ru Ga Ga Ru Ga Ga Ru Ga Ga Ru Ga Ga Ru Ga Ga Ru Ga Ga Ru Ga Ga Ru Ga Ga Ru Ga Ga Ru Ga Ga Ru Ga Ga Ru Ga Ga Ru Ga Ga Ru Ga Ga Ru Ga Ga Ru Ga Ga Ru Ga Ga Ru Ga Ga Ru Ga Ga Ru Ga Ti Ti Ti Ti Ti Ti Ti Ti Ti Ti Ti Ti Ti Ti Ti Ti Ti Ti Ti Ti Ti Ti Ti Ti Ti Ti Ti Ti Ti Ti", "substrate_atoms": 66, "positions_from_the_learned_potential_A": [[0.02, 8.65, 7.23], [1.19, 2.16, 7.97], [2.37, 8.67, 8.41], [3.54, 2.17, 9.06], [0.0, 8.67, 9.93], [1.18, 2.16, 10.49], [2.36, 8.66, 11.22], [3.54, 2.17, 11.92], [0.0, 0.0, 12.53], [1.18, 2.17, 13.25], [2.36, 0.0, 13.91], [3.54, 2.17, 14.57], [0.0, 0.0, 15.29], [1.18, 2.17, 15.95], [2.36, 0.0, 16.61], [3.54, 2.17, 17.33], [0.0, 0.0, 17.99], [1.18, 2.17, 18.65], [2.36, 0.0, 19.37], [3.54, 2.17, 20.03], [0.0, 0.0, 20.69], [1.18, 2.17, 21.41], [2.36, 0.0, 22.07], [3.54, 2.17, 22.73], [0.0, 0.0, 23.45], [1.17, 2.17, 24.1], [2.35, 8.66, 24.73], [3.52, 2.16, 25.45], [0.02, 8.67, 26.09], [1.13, 2.21, 26.87], [2.5, 8.62, 27.45], [3.49, 2.14, 28.09], [0.35, 0.19, 28.68], [2.38, 4.32, 7.23], [3.55, 6.49, 7.97], [0.02, 4.33, 8.41], [1.19, 6.5, 9.06], [2.36, 4.33, 9.93], [3.54, 6.5, 10.49], [0.0, 4.33, 11.22], [1.18, 6.5, 11.92], [2.36, 4.33, 12.53], [3.54, 6.5, 13.25], [0.0, 4.33, 13.91], [1.18, 6.5, 14.57], [2.36, 4.33, 15.29], [3.54, 6.5, 15.95], [0.0, 4.33, 16.61], [1.18, 6.5, 17.33], [2.36, 4.33, 17.99], [3.54, 6.5, 18.65], [0.0, 4.33, 19.37], [1.18, 6.5, 20.03], [2.36, 4.33, 20.69], [3.54, 6.5, 21.41], [0.0, 4.33, 22.07], [1.18, 6.5, 22.73], [2.36, 4.33, 23.45], [3.54, 6.49, 24.1], [4.71, 4.32, 24.82], [1.19, 6.49, 25.46], [2.35, 4.32, 26.11], [3.56, 6.5, 26.75], [4.44, 4.42, 27.76], [1.19, 6.52, 28.15], [1.97, 4.15, 28.64], [0.96, 2.0, 40.77], [3.32, 0.54, 39.95], [0.96, 0.56, 38.39], [3.32, 7.78, 37.54], [0.97, 2.01, 35.87], [3.33, 0.56, 34.99], [0.96, 0.6, 33.28], [3.23, 7.7, 32.47], [1.04, 2.14, 30.61], [3.09, 0.62, 30.21], [0.96, 4.89, 40.77], [3.32, 3.43, 39.95], [0.96, 3.45, 38.39], [3.32, 2.0, 37.54], [0.97, 4.9, 35.87], [3.33, 3.45, 34.99], [0.91, 3.51, 33.19], [3.3, 1.97, 32.53], [1.06, 5.09, 30.85], [3.6, 3.47, 30.38], [0.96, 7.78, 40.77], [3.32, 6.32, 39.95], [0.96, 6.34, 38.39], [3.32, 4.89, 37.54], [0.97, 7.79, 35.87], [3.33, 6.34, 34.99], [0.98, 6.37, 33.41], [3.38, 5.04, 32.45], [0.89, 7.79, 30.94], [3.41, 6.44, 29.62]], "relaxed_positions_A": [[0.02, 8.65, 7.23], [1.19, 2.16, 7.97], [2.37, 8.67, 8.41], [3.54, 2.17, 9.06], [0.0, 8.67, 9.93], [1.18, 2.16, 10.49], [2.36, 8.66, 11.22], [3.54, 2.17, 11.92], [0.0, 0.0, 12.53], [1.18, 2.17, 13.25], [2.36, 0.0, 13.91], [3.54, 2.17, 14.57], [0.0, 0.0, 15.29], [1.18, 2.17, 15.95], [2.36, 0.0, 16.61], [3.54, 2.17, 17.33], [0.0, 0.0, 17.99], [1.18, 2.17, 18.65], [2.36, 0.0, 19.37], [3.54, 2.17, 20.03], [0.0, 0.0, 20.69], [1.18, 2.17, 21.41], [2.36, 0.0, 22.07], [3.54, 2.17, 22.73], [0.0, 0.0, 23.45], [1.17, 2.17, 24.12], [2.35, 8.66, 24.75], [3.52, 2.16, 25.46], [0.02, 8.68, 26.12], [1.13, 2.18, 26.88], [2.52, 8.63, 27.48], [3.51, 2.15, 28.19], [0.39, 0.2, 28.72], [2.38, 4.32, 7.23], [3.55, 6.49, 7.97], [0.02, 4.33, 8.41], [1.19, 6.5, 9.06], [2.36, 4.33, 9.93], [3.54, 6.5, 10.49], [0.0, 4.33, 11.22], [1.18, 6.5, 11.92], [2.36, 4.33, 12.53], [3.54, 6.5, 13.25], [0.0, 4.33, 13.91], [1.18, 6.5, 14.57], [2.36, 4.33, 15.29], [3.54, 6.5, 15.95], [0.0, 4.33, 16.61], [1.18, 6.5, 17.33], [2.36, 4.33, 17.99], [3.54, 6.5, 18.65], [0.0, 4.33, 19.37], [1.18, 6.5, 20.03], [2.36, 4.33, 20.69], [3.54, 6.5, 21.41], [0.0, 4.33, 22.07], [1.18, 6.5, 22.73], [2.36, 4.33, 23.45], [3.54, 6.5, 24.12], [4.71, 4.33, 24.8], [1.19, 6.49, 25.5], [2.34, 4.32, 26.15], [3.54, 6.52, 26.8], [4.45, 4.42, 27.64], [1.22, 6.52, 28.24], [1.86, 4.06, 28.71], [1.01, 2.03, 40.87], [3.38, 0.58, 40.05], [1.02, 0.59, 38.49], [3.37, 7.81, 37.64], [1.03, 2.04, 35.97], [3.38, 0.59, 35.09], [1.04, 0.6, 33.36], [3.32, 7.72, 32.55], [1.07, 2.1, 30.71], [3.1, 0.59, 30.24], [1.01, 4.92, 40.87], [3.38, 3.46, 40.05], [1.02, 3.48, 38.49], [3.37, 2.03, 37.64], [1.03, 4.93, 35.97], [3.38, 3.48, 35.09], [1.01, 3.49, 33.34], [3.38, 2.0, 32.58], [1.14, 5.04, 31.01], [3.68, 3.5, 30.33], [1.01, 7.81, 40.87], [3.38, 6.35, 40.05], [1.02, 6.37, 38.49], [3.37, 4.92, 37.64], [1.03, 7.82, 35.97], [3.38, 6.37, 35.09], [1.02, 6.38, 33.52], [3.44, 5.03, 32.56], [0.93, 7.79, 31.0], [3.39, 6.39, 29.7]], "largest_force_eV_per_A": 0.054}, "notes_on_the_results": {"warnings": ["The slab of RuGa₂ carries a field, by which its levels are put 0.21 eV lower at the interface than in its middle. The values are less sure for that.", "Alone, the slab of RuGa₂ has states deep in its gap, as a face that isn't fully reconstructed does. Its bare levels, the dipole and the work may therefore be far from a real surface's.", "A negative barrier's size isn't reliable, since the edges were corrected after the charge had settled, and the k-mesh misses the band's extremum. It means that there is little or no barrier, and that the other is about the gap."]}, "run_times": ["structure search with the learned potential PET-MAD and D3 (96 atoms): 120 s on 16 vCPUs (AMD EPYC).", "r²SCAN+rVV10 potentials and edges of a bulk crystal in our DFT code (6 atoms): 5 s on 16 vCPUs (AMD EPYC).", "HSE06 band edges of a bulk crystal in our DFT code (6 atoms): 21 s on 16 vCPUs (AMD EPYC).", "r²SCAN+rVV10 relaxation of a slab in our DFT code, 3 runs (30 to 96 atoms): 46 to 439 s each on 16 vCPUs (AMD EPYC, Intel Xeon).", "r²SCAN+rVV10 single point of a slab in our DFT code, 3 runs (30 to 96 atoms): 39 to 287 s each on 16 vCPUs (AMD EPYC, Intel Xeon)."]}